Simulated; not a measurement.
{"formula": "V12NiPt3", "space_group": "Pmmm", "property": "altermagnetism and spin splitting", "method": {"name": "r²SCAN", "program": "dft", "known_error": "Its classing of a given order agreed with a second analysis for all 137 antiferromagnets in our tests, so it is as sure as the calculated order and structure."}, "notes": ["In the calculated order, spins are opposed in all of the V3–V3 pairs at 2.32 Å and in all of the V1–V1 pairs at 2.33 Å. An element's sites are numbered as they come in the structure. The real crystal's pattern can be another.", "The values leave out spin–orbit coupling.", "The remaining notes are on the crystal's structure and ground state.", "r²SCAN can give a metal moments that are too large, or that the real one lacks, and can choose the wrong order."], "caution": "The crystal's structure or ground state is in some doubt; see the notes after the results.", "structure": {"cell": {"a": 4.761, "b": 4.761, "c": 9.512}, "sites": [["V", "2i", 0.2555, 0, 0], ["V", "2j", 0.2513, 0, 0.5], ["V", "2r", 0, 0.5, 0.1221], ["V", "2r", 0, 0.5, 0.3736], ["V", "4v", 0.5, 0.2529, 0.2447], ["Ni", "1f", 0.5, 0.5, 0], ["Pt", "1h", 0.5, 0.5, 0.5], ["Pt", "2q", 0, 0, 0.2494]], "relaxed_in": "r²SCAN", "starting_structure": "a guess, made by putting other elements into another crystal's structure, and relaxing or resizing it with learned potentials"}, "values": {"is_altermagnet": false, "largest_spin_moment_within_a_sphere_μB": 0.66}, "ground_state": {"method": "r²SCAN", "program": "dft", "energy_above_hull_meV_per_atom": 16, "magnetic_order": "antiferromagnetic"}, "notes_on_the_results": {"notes": ["It isn't an altermagnet, since an inversion takes one spin's atoms to the other's, which makes the two spins' bands the same at every k-point. None of the orders that were searched is one.", "The remaining notes are on the crystal's structure and ground state.", "In its magnetic order, a distortion shifts atoms by up to 0.01 Å, which is averaged out in the structure that is given."]}}